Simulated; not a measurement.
{"formula": "SrAl2P2", "space_group": "P6_3/mmc", "property": "band gap", "method": {"name": "HSE06, without phonons or spin–orbit coupling, but for the values that name the coupling", "program": "dft", "known_error": "In our tests on 27 semiconductors to which it gave under 1 eV, HSE06 missed the measured gap by 0.2 eV on average."}, "values": {"band_gap_eV": 0.68, "gap_type": "indirect", "valence_top_at": "Γ", "conduction_bottom_at": "M", "least_direct_gap_eV": 2.04, "least_direct_gap_at": "Γ", "band_gap_with_spin_orbit_eV": 0.68}, "structure": {"cell": {"a": 3.903, "c": 17.29}, "sites": [["Sr", "2a", 0, 0, 0], ["Al", "4f", "1/3", "2/3", 0.1752], ["P", "4f", "1/3", "2/3", 0.6193]], "relaxed_in": "r²SCAN", "starting_structure": "a guess, made by putting other elements into another crystal's structure, and relaxing or resizing it with learned potentials"}, "ground_state": {"method": "r²SCAN", "program": "dft", "energy_above_hull_meV_per_atom": 52, "band_gap_eV": 0.4, "magnetic_order": "none"}, "notes_on_the_results": {"notes": ["Spin–orbit coupling doesn't change the gap in r²SCAN on this structure, and so is taken not to change HSE06's."]}, "run_times": {"this_property": ["HSE06 single point with band energies (10 atoms, 98 k-points, bands at 3 k-points): 14 s on 16 vCPUs (AMD EPYC).", "r²SCAN+SOC single point with band energies (10 atoms, 98 k-points, with a search for the band edges over many further k-points): 8 s on 16 vCPUs (AMD EPYC).", "Together these used 5.9 vCPU-minutes.", "Of these, the runs added for a study of the band edges with spin–orbit coupling (methods run: r²SCAN+SOC) used 2.1 vCPU-minutes.", "A calculation may also rest on runs that weren't added for it."]}}